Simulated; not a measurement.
{"formula": "WPt6Cu", "space_group": "P4/mmm", "property": "Bader charges", "method": {"name": "r²SCAN, with Bader's analysis of the density", "program": "our DFT code", "known_error": "In our tests on over 100 crystals, our DFT code's and VASP's mean charges of an element differed by 0.01 e in the median, and by about 0.3 e at most, in perchlorates, where our DFT code's match a calculation with all the electrons."}, "notes": ["A Bader charge is not an oxidation state: in a salt it's usually smaller, and in an alloy it also counts how the atoms share the space.", "Our own script averages the atoms' charges, and gives any maximum of the density on a bond between two like atoms of a non-metal or metalloid to those atoms.", "Electrons between the atoms, as in an electride, count as an atom's unless the density has a maximum there.", "The values leave out spin–orbit coupling."], "caution": "The crystal's structure or ground state is in some doubt; see the notes after the results.", "structure": {"cell": {"a": 5.539, "c": 3.867}, "sites": [["W", "1a", 0, 0, 0], ["Pt", "2f", 0, 0.5, 0], ["Pt", "4k", 0.2461, 0.2461, 0.5], ["Cu", "1c", 0.5, 0.5, 0]], "relaxed_in": "r²SCAN", "starting_structure": "a guess, made by putting other elements into another crystal's structure, and relaxing or resizing it with learned potentials"}, "values": {"mean_charges_e": {"W": 1.47, "Pt": -0.32, "Cu": 0.43}, "mean_basin_volumes_Å3": {"W": 12.2, "Pt": 16.0, "Cu": 10.4}}, "ground_state": {"method": "r²SCAN", "program": "our DFT code", "energy_above_hull_meV_per_atom": 0, "magnetic_order": "none"}, "notes_on_the_results": {"notes": ["The remaining notes are on the crystal's structure and ground state.", "Learned potentials relaxed some other structures of this formula and put them higher, and DFT didn't calculate them, so one may still be lower."]}, "run_times": {"this_property": ["Our DFT code, r²SCAN single point with Bader charges (8 atoms, 784 k-points): 28 s on 4 vCPUs (AMD EPYC)."]}}